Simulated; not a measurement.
{"series": "Pairs of Ge on a site of Ga with a defect on a site of Ga in β-Ga2O3, at the charge +2", "what_changes": "the partner", "about": "These values are gathered from the members' own records, and the series may have further members that aren't given here. A pair of members is compared in the methods that have both. The methods disagree on it if two put it in opposite orders, each by more than any stated margin, and it's otherwise too close to tell if one is within that margin. Signs are counted likewise. A percentage is null where the mean size is within the margin. Agreement between methods doesn't show that they're right.", "quantities": [{"quantity": "the relaxation volume with the Fermi level tied to the conduction band's edge, in Å³", "methods_and_checks": ["Plane-wave PAW DFT, from supercells' stresses, with each method on its own lattice. Against measurements, and as a share of their mean size, HSE06 missed the volumes of 12 dopants in Si, Ge, GaAs and diamond by 20% on average, the pressure shifts of 16 levels in Si, Ge, GaAs and InP by 19%, and the traceless dipoles of 6 defects in Si and diamond by 26%, with every clear sign right. Most of those levels' shifts are largely the band's own. No other host was checked, and so no oxide or nitride."], "members": [{"member": "Fe on a site of Ga", "note": "In the search this pair lay above its separated parts at every Fermi level, so it isn't bound, and would last only while they can't move.", "HSE06": 13.3, "DD-r²SCAN": 13.1, "r²SCAN": 12.8}, {"member": "Zn on a site of Ga", "note": "In the search this pair lay above its separated parts at every Fermi level, so it isn't bound, and would last only while they can't move.", "HSE06": 19.5, "DD-r²SCAN": 19.0, "r²SCAN": 17.1}], "agreement": {"margin": 0.7, "all methods": {"on_each_member's_sign": {"agree": 2, "disagree": 0}, "on_each_pair's_order": {"agree": 1, "disagree": 0}}, "DD-r²SCAN against HSE06": {"on_each_member's_sign": {"agree": 2, "disagree": 0}, "on_each_pair's_order": {"agree": 1, "disagree": 0}, "mean_difference": -0.35, "mean_absolute_difference_as_percent_of_the_mean_size": 2.1, "mean_absolute_difference_in_changes_between_members_as_percent_of_their_mean_size": 4.8}, "r²SCAN against HSE06": {"on_each_member's_sign": {"agree": 2, "disagree": 0}, "on_each_pair's_order": {"agree": 1, "disagree": 0}, "mean_difference": -1.45, "mean_absolute_difference_as_percent_of_the_mean_size": 8.8, "mean_absolute_difference_in_changes_between_members_as_percent_of_their_mean_size": 30.6}}}]}